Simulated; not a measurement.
{"property": "cleavage with guests", "host": "Co", "host_structure": "hcp", "plane": "(0 0 0 1)", "guest": "Pt on Co sites", "coverage": "4.78 per nm², which is 1 in 4 of the plane's own cells", "series": ["The cleavage of hcp Co on (0 0 0 1), with guests on Co sites, 1 in 4 cells", "The cleavage of hcp Co on (0 0 0 1), with Pt on Co sites"], "definition": "The guests lie in an ordered sheet at the cut. The work of separation is the energy to part the crystal at a cut, per unit area, and so is the sum of the two new faces' energies. The rigid one moves the two sides apart with no atom relaxed, and the traction is its slope with the opening. The relaxed work's change for each guest is the guest's energy on the new face less that in the crystal, which is the segregation energy in Rice and Wang's theory of embrittlement. A negative one weakens the crystal. The number of guests is fixed, as in a fast fracture, and every cell is neutral. The relaxed work takes them from their lowest form in the crystal to their lowest on a face, and the rigid one parts the crystal as it has relaxed around them. The rigid values are those of one cut. The cut one layer further along, or one that leaves the guests on the other half, can be weaker. Other defects of the same atoms in the crystal, such as an interstitial guest beside a vacancy, weren't searched, and may be lower. The z axis is the plane's normal, so a slab's upper face is (0 0 0 1).", "method": "PBEsol in VASP 6.6.1 (a patched build), on 32 sites that are 15.9 Å thick, in a cell of 4.91 × 4.91 Å at 60°, with about 12.5 Å of vacuum once they're apart. The learned potential PET-OMat ranked the plane's cuts, of which PBEsol's lowest was taken, and searched the clean faces for a reconstruction in this cell. It then relaxed the guest from the faces' outermost Co sites, and from each sort of Co site in the crystal, in 22 relaxations. PBEsol relaxed the lowest forms, and every value and structure here is DFT's. In the crystal the plane's lattice and the cell's lean were held, and its height relaxed on the coarser mesh, so the traction at no opening isn't quite zero. The guest was given no moment of its own in its relaxations. Proposed forms in which a layer peels off, or a whole dense plane of a clean face slides onto other sites, were left out, since in a metastable crystal they begin another phase. The slab's middle, with 8 of its atoms, was held as in the crystal. The rest was relaxed on 36 k-points, and the energy is on 81 k-points, with Methfessel–Paxton smearing of 0.16 eV and, where its faces differ, a dipole correction. A relaxation had that only if the slab has a gap and its two vacuum levels differ by over 1 eV. The closed cell has the same points in the plane, and its cut was opened by lengthening its third vector, with fewer points along that as it opens, which can move the curve's tail by up to 3% of the work. All values are from plane waves to 600 eV and the PAW datasets Co_sv_GW and Pt_sv_GW. Stresses were corrected for the basis's Pulay stress. The runs had collinear spin, from a ferromagnetic start. r²SCAN, RPBE and r²SCAN+rVV10 repeated the key energies, and the traction at PBEsol's peak, as single points on its structures, strained to their own lattices, but for r²SCAN+rVV10, which is on r²SCAN's. The other functionals had the starting moments of PBEsol's magnetic states, and tried no others. Bader's charges are from critic2. Neighbours are listed out to 2.98 Å, or to 1.22 times the nearest one's distance if that is more, and gaps are those on the k-mesh. There is no spin–orbit coupling, zero-point motion or temperature.", "known_errors": "On the cases calculated so far, the main method missed its check against published measurements, most of them taken from abstracts or at second hand: against solutes' measured enthalpies of segregation to elements' surfaces, the sign was right in 63 of 69. The size was off by 85% (0.33 eV) at the median of 30, and typically 1.7 times the measured one, and the order was right in 87% of the pairs whose measurements differ by over 30%. In a few tests, a finer k-mesh, a thicker slab or single points in a second code, our DFT code, moved a guest's change in the relaxed work by about 0.01 eV, or under 1% of its cell's work. A harder search of 9 random cases moved none by over 0.01 eV. Those forms are included, but a face, or a guest on a site, may have a lower one too. The changes in the rigid work and the traction depend far more on the guest's form, and on how it lies to the cut: with N in AlN, two equally low forms give the first as 0.0 and −1.0 eV. r²SCAN overstates ferromagnetic metals' moments, so PBEsol is the main method here.", "change_in_the_relaxed_work_eV_per_guest": {"PBEsol": -0.6, "r2SCAN": -0.59, "RPBE": -0.54, "r2SCAN+rVV10": -0.55}, "agreement_on_that_change": "The methods agree on the sign. They span 0.06 eV, or 11% of their mean size.", "change_in_the_relaxed_work_percent": {"PBEsol": -9.0, "r2SCAN": -10.2, "RPBE": -10.4, "r2SCAN+rVV10": -8.3}, "change_in_the_rigid_work_eV_per_guest": {"PBEsol": -0.54, "r2SCAN": -0.54, "RPBE": -0.5, "r2SCAN+rVV10": -0.5}, "change_in_the_peak_traction_percent": {"PBEsol": -5.3, "r2SCAN": -9.1, "RPBE": -5.7, "r2SCAN+rVV10": -8.3}, "agreement_on_the_traction's_change": "The methods agree on the sign. They span 3.8 percentage points, or 54% of their mean size.", "relaxed_work_of_separation_J_per_m2": {"with_guests": {"PBEsol": 4.61, "r2SCAN": 3.94, "RPBE": 3.4, "r2SCAN+rVV10": 4.65}, "clean": {"PBEsol": 5.07, "r2SCAN": 4.38, "RPBE": 3.8, "r2SCAN+rVV10": 5.07}}, "peak_traction_GPa": {"with_guests": {"PBEsol": 34.4, "r2SCAN": 31.5, "RPBE": 27.3, "r2SCAN+rVV10": 33.8}, "clean": {"PBEsol": 36.3, "r2SCAN": 34.7, "RPBE": 28.9, "r2SCAN+rVV10": 36.9}}, "cut": {"bonds_broken_in_the_cell": "12 Co–Co of 2.44 Å", "outermost_atoms": "4 Co on both faces", "gap_between_its_atomic_planes_ang": 1.98}, "perfect_crystal_PBEsol": {"space_group": "P6_3/mmc (194)", "conventional_cell_to_which_the_indices_refer": {"a_ang": 2.457, "c_ang": 3.969, "gamma": 120.0}, "atoms": [{"element": "Co", "neighbours_ang": "6 Co at 2.439, 6 Co at 2.457", "bader_charge_e": 0.0, "moment_muB": 1.64}]}, "guest_in_the_crystal_PBEsol": {"distance_from_the_cut's_middle_ang": 1.03, "neighbours_ang": "6 Co at 2.457, 6 Co at 2.517", "bader_charge_e": -0.76, "moment_muB": 0.38, "expansion_along_the_normal_ang": 0.13, "starts_on_the_coarser_mesh": [{"start": "one of the search's", "ended": "as the one given"}], "structure": {"cell_ang": [[4.915, 0.0, 0.0], [2.457, 4.256, 0.0], [0.0, 0.0, 16.002]], "atoms_ang": ["Co -1.229 -0.729 1.066", "Co -1.229 0.709 3.036", "Co -1.229 -0.710 5.018", "Co -1.229 0.709 7.001", "Co -1.229 -0.710 8.984", "Co -1.229 0.709 10.966", "Co -1.229 -0.729 12.936", "Co 0.017 1.428 1.066", "Co -0.003 2.839 3.029", "Co 0.001 1.419 5.018", "Co -0.001 2.838 7.001", "Co 0.001 1.419 8.984", "Co -0.003 2.839 10.973", "Co 0.017 1.428 12.936", "Co 0.007 2.833 15.002", "Co 1.229 -0.709 1.022", "Co 1.229 0.706 3.029", "Co 1.229 -0.709 5.022", "Co 1.229 0.708 7.001", "Co 1.229 -0.709 8.980", "Co 1.229 0.706 10.973", "Co 1.229 -0.709 12.980", "Co 1.229 0.718 15.002", "Co 2.441 1.428 1.066", "Co 2.460 2.839 3.029", "Co 2.457 1.419 5.018", "Co 2.458 2.838 7.001", "Co 2.457 1.419 8.984", "Co 2.460 2.839 10.973", "Co 2.441 1.428 12.936", "Co 2.450 2.833 15.002", "Pt -1.229 0.709 15.002"]}}, "guest_on_a_face_PBEsol": {"face": "upper", "height_over_the_host's_outermost_atom_ang": 0.18, "neighbours_ang": "6 Co at 2.464, 3 Co at 2.567", "bader_charge_e": -0.72, "moment_muB": 0.38, "work_function_eV": {"upper_face": 5.31, "lower_face": 5.13}, "moment_muB_per_cell": 50.18, "starts_on_the_coarser_mesh": [{"start": "one of the search's", "ended": "as the one given"}], "structure": {"cell_ang": [[4.915, 0.0, 0.0], [2.457, 4.256, 0.0], [0.0, 0.0, 26.4]], "atoms_ang": ["Co -1.229 -0.710 6.289", "Co -1.229 0.709 8.219", "Co -1.229 -0.709 10.231", "Co -1.229 0.709 12.203", "Co -1.229 -0.710 14.188", "Co -1.229 0.709 16.151", "Co -1.229 -0.713 18.159", "Co 0.000 1.419 6.289", "Co 0.000 2.837 8.218", "Co -0.001 1.418 10.231", "Co 0.000 2.837 12.203", "Co 0.000 1.419 14.188", "Co 0.002 2.836 16.168", "Co 0.003 1.420 18.159", "Co 0.001 2.836 20.114", "Co 1.228 -0.710 6.290", "Co 1.228 0.709 8.218", "Co 1.228 -0.710 10.231", "Co 1.228 0.709 12.203", "Co 1.228 -0.710 14.188", "Co 1.228 0.712 16.168", "Co 1.228 -0.710 18.165", "Co 1.228 0.711 20.114", "Co 2.457 1.419 6.289", "Co 2.457 2.837 8.218", "Co 2.457 1.418 10.231", "Co 2.457 2.837 12.203", "Co 2.457 1.419 14.188", "Co 2.454 2.836 16.168", "Co 2.454 1.420 18.159", "Co 2.456 2.836 20.114", "Pt -1.229 0.709 20.296"]}}, "clean_slab_PBEsol": {"work_function_eV": 5.13, "moment_muB_per_cell": 51.3, "largest_move_from_the_crystal's_sites_ang": 0.04}, "rigid_opening_with_guests_PBEsol": {"columns": ["opening_ang", "energy_J_per_m2", "traction_GPa", "largest_moment_muB"], "rows": ["0 | 0.0 | -0.36 | 1.7", "0.25 | 0.416 | 27.9 | 1.75", "0.45 | 1.055 | 34.1 | 1.76", "0.52 | 1.298 | 34.4 | 1.77", "0.65 | 1.742 | 33.4 | 1.77", "0.9 | 2.52 | 28.4 | 1.78", "1.4 | 3.638 | 16.4 | 1.78", "2.2 | 4.433 | 5.2 | 1.76", "apart | 4.73 | – | 1.76"]}, "rigid_opening_clean_PBEsol": {"columns": ["opening_ang", "energy_J_per_m2", "traction_GPa", "largest_moment_muB"], "rows": ["0 | 0.0 | -0.28 | 1.64", "0.25 | 0.416 | 28.7 | 1.7", "0.45 | 1.076 | 35.7 | 1.74", "0.54 | 1.403 | 36.3 | 1.75", "0.65 | 1.801 | 35.6 | 1.76", "0.9 | 2.638 | 30.7 | 1.77", "1.4 | 3.866 | 18.5 | 1.77", "2.2 | 4.782 | 6.15 | 1.76", "apart | 5.146 | – | 1.75"]}, "run_times": ["PBEsol relaxation of the crystal, in VASP (2 atoms): 621 s on 16 vCPUs (AMD EPYC).", "a search of cuts and their faces on the learned potential PET-OMat (8 atoms): 59 s on 16 vCPUs (Intel Xeon).", "PBEsol relaxation of a slab, in VASP (8 atoms): 302 s on 16 vCPUs (AMD EPYC).", "PBEsol relaxation of a slab, from a shake, in VASP (8 atoms): 1,439 s on 16 vCPUs (AMD EPYC).", "a search of faces in a wider cell on the learned potential PET-OMat (32 atoms): 174 s on 16 vCPUs (AMD EPYC).", "PBEsol relaxation of a slab, in VASP, 2 runs (32 atoms): 1,550 to 3,601 s each on 32 vCPUs (AMD EPYC).", "PBEsol relaxation of a slab, from a shake, in VASP (32 atoms): 11,668 s on 32 vCPUs (AMD EPYC).", "a search of a guest's sites on the learned potential PET-OMat (32 atoms): 55 s on 16 vCPUs (Intel Xeon).", "PBEsol single point of the closed cell, in VASP, 3 runs (32 atoms): 987 to 1,697 s each on 32 vCPUs (AMD EPYC, Intel Xeon).", "PBEsol single point of a slab, in VASP, 5 runs (32 atoms): 1,635 to 5,168 s each on 32 vCPUs (AMD EPYC, Intel Xeon).", "PBEsol single point of a partly opened cut, in VASP, 14 runs (32 atoms): 1,065 to 6,532 s each on 32 vCPUs (AMD EPYC, Intel Xeon).", "r²SCAN relaxation of the crystal, in VASP (2 atoms): 538 s on 16 vCPUs (AMD EPYC).", "r²SCAN single point of the closed cell, in VASP, 2 runs (32 atoms): 1,432 to 3,036 s each on 32 vCPUs (AMD EPYC).", "r²SCAN single point of a slab, in VASP, 4 runs (32 atoms): 1,884 to 3,464 s each on 32 vCPUs (AMD EPYC, Intel Xeon).", "r²SCAN single point of a partly opened cut, in VASP, 2 runs (32 atoms): 2,935 to 3,227 s each on 32 vCPUs (AMD EPYC, Intel Xeon).", "RPBE relaxation of the crystal, in VASP (2 atoms): 219 s on 16 vCPUs (AMD EPYC).", "RPBE single point of the closed cell, in VASP, 2 runs (32 atoms): 1,320 to 1,322 s each on 32 vCPUs (AMD EPYC).", "RPBE single point of a slab, in VASP, 4 runs (32 atoms): 1,266 to 3,602 s each on 32 vCPUs (AMD EPYC, Intel Xeon).", "RPBE single point of a partly opened cut, in VASP, 2 runs (32 atoms): 1,412 to 2,683 s each on 32 vCPUs (AMD EPYC, Intel Xeon).", "r²SCAN+rVV10 single point of the closed cell, in VASP, 2 runs (32 atoms): 1,983 to 2,152 s each on 32 vCPUs (Intel Xeon).", "r²SCAN+rVV10 single point of a slab, in VASP, 4 runs (32 atoms): 2,270 to 5,356 s each on 32 vCPUs (AMD EPYC, Intel Xeon).", "r²SCAN+rVV10 single point of a partly opened cut, in VASP, 2 runs (32 atoms): 2,607 to 3,358 s each on 32 vCPUs (AMD EPYC, Intel Xeon).", "PBEsol relaxation of the crystal with its guest, in VASP (32 atoms): 3,930 s on 32 vCPUs (AMD EPYC)."]}